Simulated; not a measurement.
{"property": "segregation of a dopant, solute or vacancy to a planar fault", "host": "GaP", "host_structure": "zinc-blende", "fault": "intrinsic stacking fault on (1 1 1)", "guest": "B on a site of Ga, neutral", "series": ["Guests on sites of Ga at the intrinsic stacking fault on (1 1 1) in zinc-blende GaP"], "definition": "A segregation energy is that of the cell with the guest at a site, less that with it at the reference, 12.2 Å from the fault's middle. A negative one means that the fault binds the guest. The record is for this charge alone, which needn't be the stable one.", "method": "r²SCAN in VASP 6.6.1, with plane waves and PAW, in a fixed periodic cell of 192 sites, in which the faults lie 25 Å apart and the guest 13.4 Å from its images. The learned potential PET-MAD, which knows no charge, relaxed 24 starts, with the guest or its neighbours pushed off each site. r²SCAN relaxed every atom, from each ideal site, shaken and without symmetry. It took the PAW files P, Ga and B, and our own optimiser moved the atoms. Any Bader charges are critic2's, on VASP's grid, and any moments are within the PAW spheres. The plane waves had a cutoff of 400 eV, with Gaussian smearing of 0.01 eV, and energies are taken to zero width. The k-mesh was 2×2×1, shifted off Γ. Each final structure was run with and without spin, unless it had closed shells and a gap of over 0.4 eV, and the lower state kept. HSE06 and PBEsol repeated the main sites as single points on r²SCAN's structures, at 400 and 400 eV. The structures were scaled by 1.001 for PBEsol, which brings the pure host to that functional's own volume. HSE06 began from r²SCAN's spin, at the one k-point (¼, ¼, ¼) and with a coarser grid for the orbitals, and its energies add r²SCAN's change from those to its own mesh and grid. There is no spin–orbit coupling, and no vibration or temperature. Neighbours are listed out to 2.89 Å, or to 1.22 times the nearest one's distance if that is more. The clean fault's and the perfect crystal's values are from smaller cells, with their own meshes and cutoffs.", "known_errors": "No segregation energy has been checked against a measurement. Wider or longer cells moved ten guests' energies by 0.003 eV (3%) on average, and at most by 0.019. A search with about three times the starts, and harder shakes, changed one of 32 cases drawn at random by over 0.01 eV: an interstitial H, by 0.08. None of those guests had a lone pair. Any checks and tests that are quoted were made in another program, our DFT code, on like cells. On 33 cases in semiconductors, the two programs' segregation energies differed on average by 0.005 eV (2%) in r²SCAN and 0.004 (2%) in HSE06, and at most by 0.04 of 1.5 eV.", "segregation_energy_on_the_site_nearest_the_fault's_middle_eV": {"r2SCAN": 0.051, "HSE06": 0.044, "PBEsol": 0.04}, "agreement": "The methods agree on the sign. They span 0.011, or 24% of their mean size.", "lowest_site_near_the_fault": {"height_ang": 3.57, "segregation_energy_eV": {"r2SCAN": -0.006, "HSE06": -0.008, "PBEsol": -0.01}}, "sites": [{"height_ang": 0.4, "segregation_energy_eV": {"r2SCAN": 0.051, "HSE06": 0.044, "PBEsol": 0.04}, "r2SCAN": {"without_the_guest": {"stacking": "hexagonal", "neighbours_ang": "3 P at 2.369, 1 P at 2.377"}, "neighbours_ang": "3 P at 2.069, 1 P at 2.091", "move_off_the_site_ang": 0.01, "bader_charge_e": 0.5, "gap_on_a_mesh_that_misses_the_band_edges_eV": 2.02}}, {"height_ang": -2.78, "segregation_energy_eV": {"r2SCAN": 0.068, "HSE06": 0.063, "PBEsol": 0.062}, "r2SCAN": {"without_the_guest": {"stacking": "hexagonal", "neighbours_ang": "3 P at 2.369, 1 P at 2.377"}, "neighbours_ang": "3 P at 2.071, 1 P at 2.095", "move_off_the_site_ang": 0.01, "bader_charge_e": 0.5, "gap_on_a_mesh_that_misses_the_band_edges_eV": 2.03}}, {"height_ang": 3.57, "segregation_energy_eV": {"r2SCAN": -0.006, "HSE06": -0.008, "PBEsol": -0.01}, "r2SCAN": {"without_the_guest": {"stacking": "cubic", "neighbours_ang": "4 P at 2.368"}, "neighbours_ang": "2 P at 2.069, 2 P at 2.072", "move_off_the_site_ang": 0.0, "bader_charge_e": 0.5, "gap_on_a_mesh_that_misses_the_band_edges_eV": 2.05}}, {"height_ang": -5.94, "segregation_energy_eV": {"r2SCAN": 0.01}, "r2SCAN": {"without_the_guest": {"stacking": "cubic", "neighbours_ang": "4 P at 2.367"}, "neighbours_ang": "4 P at 2.073", "move_off_the_site_ang": 0.0, "bader_charge_e": 0.5, "gap_on_a_mesh_that_misses_the_band_edges_eV": 2.05}}, {"height_ang": 9.88, "segregation_energy_eV": {"r2SCAN": 0.0}, "r2SCAN": {"without_the_guest": {"stacking": "cubic", "neighbours_ang": "4 P at 2.367"}, "neighbours_ang": "1 P at 2.068, 3 P at 2.073", "move_off_the_site_ang": 0.0, "bader_charge_e": 0.5, "gap_on_a_mesh_that_misses_the_band_edges_eV": 2.05}}, {"height_ang": -12.25, "role": "the reference", "stands_at_eV": 0.0, "r2SCAN": {"without_the_guest": {"stacking": "cubic", "neighbours_ang": "4 P at 2.367"}, "neighbours_ang": "1 P at 2.068, 3 P at 2.074", "move_off_the_site_ang": 0.0, "bader_charge_e": 0.5, "gap_on_a_mesh_that_misses_the_band_edges_eV": 2.06}}], "change_in_the_fault's_energy_for_each_percent_of_those_sites_mJ_per_m2": {"about": "It's an estimate for dilute guests spread at random, with no segregation. One part sums the energies on the 4 atomic planes of Ga nearest the fault, and is uncertain by about 0.2, from the reference alone. The other is from the fault's own stress, as each per cent changes the lattice by −0.168%, taken as alike along all axes.", "r2SCAN": 0.2, "its_parts": {"from_the_sites": 1.5, "from_the_lattice": -1.3}}, "relaxation_volume_at_the_reference_from_the_cell's_pressure_r2SCAN_ang3": -20.6, "clean_fault_r2SCAN": {"energy_mJ_per_m2": 45.1, "expansion_along_the_normal_ang": 0.031, "volume_for_each_site_ang3": 20.44}, "perfect_crystal_r2SCAN": {"space_group": "F-43m (216)", "unstrained_cell_to_which_the_indices_refer": {"a_ang": 5.466, "b_ang": 5.466, "c_ang": 5.466, "alpha": 90.0, "beta": 90.0, "gamma": 90.0}, "bulk_modulus_at_fixed_shape_and_sites_GPa": 91, "unstrained_gap_on_its_own_denser_mesh_eV": 1.9}, "structures_r2SCAN": {"about": "The atoms are those nearest the guest, in Å from it, with z along the fault's normal.", "cell_ang": [[11.596, -6.695, 0.0], [0.0, 13.39, 0.0], [0.0, 0.0, 25.28]], "at_a_height_of_0.4_ang": ["B 0.000 0.000 0.000", "P -1.688 -0.976 -0.689", "P 0.001 1.951 -0.689", "P 1.690 -0.976 -0.688", "P 0.002 0.000 2.091", "Ga -3.778 0.016 0.017", "Ga -1.904 3.265 0.017", "Ga 0.001 2.174 -3.093", "Ga 1.905 3.265 0.017", "Ga 3.780 0.016 0.017", "Ga -1.875 -3.282 0.017", "Ga 1.876 -3.282 0.017", "Ga -1.883 -1.088 -3.093", "Ga 1.883 -1.088 -3.093", "Ga -1.891 -1.093 3.102", "Ga 0.002 2.186 3.101", "Ga 1.895 -1.093 3.102", "P 0.000 0.000 -3.991"], "at_the_reference": ["B 0.000 0.000 0.000", "P -0.001 0.000 2.068", "P 1.693 0.978 -0.690", "P -0.001 -1.956 -0.689", "P -1.694 0.977 -0.690", "Ga 1.893 -1.094 3.073", "Ga -0.001 2.186 3.072", "Ga -1.895 -1.094 3.072", "Ga 1.881 1.086 -3.085", "Ga -0.001 -2.173 -3.085", "Ga -1.882 1.086 -3.085", "Ga 3.781 -0.010 0.002", "Ga 1.881 3.280 0.002", "Ga 1.899 -3.271 0.002", "Ga -1.883 3.280 0.002", "Ga -1.900 -3.271 0.002", "Ga -3.783 -0.010 0.002"]}, "run_times": ["r²SCAN relaxation of the perfect crystal, in VASP (2 atoms): 101 s on 16 vCPUs (AMD EPYC).", "r²SCAN relaxation of a fault, with single points of it and of the perfect crystal, in VASP (16 atoms): 379 s on 32 vCPUs (AMD EPYC).", "a search of a guest's sites and forms on the learned potential PET-MAD (192 atoms): 108 s on 16 vCPUs (AMD EPYC).", "r²SCAN runs of the wide cell without a guest, in VASP, 2 runs (192 atoms): 619 to 2,044 s each on 32 vCPUs (AMD EPYC).", "r²SCAN relaxation and single point of a guest at one site, in VASP, 6 runs (192 atoms): 1,727 to 3,537 s each on 32 vCPUs (AMD EPYC, Intel Xeon).", "HSE06 single points on r²SCAN's structures, in VASP, 4 runs (192 atoms): 1,629 to 2,798 s each on 32 vCPUs (AMD EPYC, Intel Xeon).", "PBEsol search for the perfect crystal's volume, in VASP (2 atoms): 11 s on 16 vCPUs (AMD EPYC).", "PBEsol single points on r²SCAN's structures, in VASP, 4 runs (192 atoms): 219 to 275 s each on 32 vCPUs (AMD EPYC, Intel Xeon)."]}